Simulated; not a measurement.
{"material": "P-3m1 Ba₅Nb₄O₁₅(0001) on P4/nmm SrHBr(001)", "family": "junctions of semiconductors and insulators", "design": {"substrate": "SrHBr", "film": "Ba5Nb4O15", "fit": 1}, "method": "One abrupt interface between two stoichiometric slabs in vacuum, at 0 K, with the film strained to the substrate. Each crystal was relaxed beforehand in r²SCAN+rVV10 in VASP. The learned potential PET-MAD ranked its faces and endings, and with D3 chose the arrangement, and but for a ferromagnet set the film's thinning and inner displacements and each slab's far face, which DFT holds as they are. r²SCAN+rVV10 in our DFT code (PAW, 480 eV, dipole correction) relaxed up to 6 Å on each side of the interface, and the same atoms of each slab alone, for up to three pairs of endings. The values are those of the pair with the highest work of separation less what its two cuts cost in the potential. Band edges are those of the unstrained bulk crystals in HSE06, plus any spin–orbit shift from r²SCAN in VASP, lined up by the atoms' potentials in each slab's middle, and followed to the interface along any field there.", "check_against_measurements": {"summary": "The valence offsets were compared with published measurements on 103 pairs, whatever face was measured, and the conduction offsets on 40, many of them derived from measured gaps. They were 0.91 and 0.93 eV off (root mean square). Half of the valence offsets were within 0.38 eV, but 19 missed by over 1 eV, and the worst by 3.9 eV. Sorted afterwards, those with a face that is said to be made neutral by a partly filled plane, or with a warning of a field, did no better than predicting no change, and those with a gap of over 6 eV were about 1.2 eV off. The work and the dipole are unchecked. About a fifth of the library was added after this comparison: most of its magnets, ordered alloys and semimetals, every crystal of over 24 atoms, and those with Pr, Nd or a noble gas.", "properties": {"valence offset": {"bar": "missed, with a mean error in a change of 0.92 eV, against a bar of 0.35 and 1.76 for predicting no change", "least_change_taken_as_resolved": "0.95 eV"}, "conduction offset": {"bar": "missed, with a mean error in a change of 0.70 eV, against a bar of 0.35 and 1.42 for predicting no change", "least_change_taken_as_resolved": "0.95 eV"}}}, "warnings": ["Nothing tests whether the two crystals would react, or whether this interface could be grown. Other faces, endings or oxygen contents can give very different values."], "substrate": {"formula": "SrHBr", "space_group": "P4/nmm", "lattice_lengths_A": [4.213, 4.213, 7.243], "face": "(001)", "cells_in_the_ending": 1, "outer_planes_before_relaxing": "Br, Sr at 1.2 Å, H₂ at 2.5 Å", "hse06_gap_eV": 4.78, "spin_orbit_coupling_included": true, "bare_ionisation_energy_eV": 6.96, "bare_electron_affinity_eV": 2.18}, "film": {"formula": "Ba5Nb4O15", "space_group": "P-3m1", "lattice_lengths_A": [5.789, 5.789, 11.753], "face": "(0001)", "cells_in_the_ending": 1, "outer_planes_before_relaxing": "Ba, O₃ at 0.5 Å, Nb at 1.3 Å, BaO₃ at 2.7 Å", "hse06_gap_eV": 4.1, "spin_orbit_coupling_included": true, "bare_ionisation_energy_eV": 6.0, "bare_electron_affinity_eV": 1.9}, "fit": "3 cells of Ba₅Nb₄O₁₅(0001) on 5 of SrHBr(001), with [11-20] along [110], in 88.8 Å² and 234 atoms; the film is strained by +2.9% and −1.0% in the plane and −0.5% along its normal", "values": {"valence_offset_eV": 0.74, "conduction_offset_eV": 0.06, "work_of_separation_J_per_m2": 0.24, "shortest_distance_across_A": 3.36, "interface_dipole_eV": -0.22, "alignment": "between types I and II, as the two conduction edges are nearly level"}, "standard_errors": {}, "definitions": {"valence_offset_eV": "The film's valence edge less the substrate's.", "conduction_offset_eV": "The film's conduction edge less the substrate's.", "work_of_separation_J_per_m2": "The energy to part the interface into two relaxed slabs, with the film still strained.", "shortest_distance_across_A": "The shortest distance between an atom of the substrate and one of the film.", "interface_dipole_eV": "How far joining raises the film's levels against the substrate's, from where a common vacuum level puts them."}, "search": ["the learned potential PET-MAD, with D3's dispersion, relaxed 32 placings, and has a work of separation of 0.27 J/m² for this one", "SrHBr ends, before relaxing and in one cell of its face, in Br, Sr at 1.2 Å, H₂ at 2.5 Å", "Ba₅Nb₄O₁₅ ends, before relaxing and in one cell of its face, in Ba, O₃ at 0.5 Å, Nb at 1.3 Å, BaO₃ at 2.7 Å"], "other_endings": [], "bonding": "shortest distance across 3.36 Å (O–Br, the film's atom first); contacts within 1.17 times their covalent radii and 0.7 Å of both atoms' shortest: Ba–Br 5.6 per nm² at 3.43–3.91 Å", "structure": {"cell_A": [[4.213, 4.213, 0.0], [-12.64, 8.426, 0.0], [0.0, 0.0, 57.6]], "symbols": "Br Sr H H Sr Br Br Sr H H Sr Br Br Sr H H Sr Br Br Sr H H Sr Br Br Sr H H Sr Br Br Sr H H Sr Br Br Sr H H Sr Br Br Sr H H Sr Br Br Sr H H Sr Br Br Sr H H Sr Br Br Sr H H Sr Br Br Sr H H Sr Br Br Sr H H Sr Br Br Sr H H Sr Br Br Sr H H Sr Br Ba O O O Nb Ba O O O Nb Ba O O O Nb O O O Ba Nb O O O Ba Ba O O O Nb Ba O O O Nb Ba O O O Nb O O O Ba Nb O O O Ba Ba O O O Nb Ba O O O Nb Ba O O O Nb O O O Ba Nb O O O Ba Ba O O O Nb Ba O O O Nb Ba O O O Nb O O O Ba Nb O O O Ba Ba O O O Nb Ba O O O Nb Ba O O O Nb O O O Ba Nb O O O Ba Ba O O O Nb Ba O O O Nb Ba O O O Nb O O O Ba Nb O O O Ba", "substrate_atoms": 90, "positions_from_the_learned_potential_A": [[-6.32, 8.43, 6.73], [-8.43, 10.53, 8.01], [-8.42, 8.43, 9.35], [-6.32, 10.53, 9.35], [-6.33, 8.43, 10.7], [-8.43, 10.53, 11.87], [-6.32, 8.43, 14.07], [-8.43, 10.53, 15.23], [-8.43, 8.43, 16.59], [-6.32, 10.53, 16.59], [-6.32, 8.43, 17.95], [-8.43, 10.53, 19.12], [-6.32, 8.43, 21.31], [-8.41, 10.54, 22.46], [-8.41, 8.44, 23.83], [-6.31, 10.54, 23.83], [-6.33, 8.43, 25.18], [-8.37, 10.57, 26.4], [-2.11, 4.22, 6.73], [-4.21, 6.32, 8.01], [-4.21, 4.22, 9.35], [-2.11, 6.32, 9.35], [-2.11, 4.22, 10.7], [-4.21, 6.32, 11.87], [-2.11, 4.21, 14.07], [-4.21, 6.32, 15.23], [-4.21, 4.21, 16.59], [-2.11, 6.32, 16.59], [-2.11, 4.21, 17.95], [-4.21, 6.32, 19.12], [-2.11, 4.21, 21.31], [-4.23, 6.31, 22.46], [-4.22, 4.19, 23.84], [-2.13, 6.3, 23.83], [-2.11, 4.2, 25.18], [-4.25, 6.27, 26.4], [-6.32, 4.22, 6.73], [-8.43, 6.32, 8.01], [-4.21, 8.43, 9.35], [-6.32, 6.32, 9.35], [-2.11, 8.43, 10.7], [-8.43, 6.32, 11.87], [-6.32, 4.21, 14.07], [-8.43, 6.32, 15.23], [-4.21, 8.43, 16.59], [-6.32, 6.32, 16.59], [-6.32, 4.21, 17.95], [-8.43, 6.32, 19.12], [-6.32, 4.21, 21.31], [-8.43, 6.32, 22.47], [-4.23, 8.41, 23.83], [-6.34, 6.31, 23.83], [-2.14, 8.4, 25.12], [-8.45, 6.33, 26.43], [-10.53, 8.43, 6.73], [0.0, 2.11, 8.01], [0.0, 0.0, 9.35], [2.1, 2.11, 9.35], [-10.54, 8.43, 10.7], [0.0, 2.11, 11.87], [-10.53, 8.43, 14.07], [0.0, 2.11, 15.23], [0.0, 0.0, 16.59], [2.11, 2.11, 16.59], [-10.53, 8.43, 17.95], [0.0, 2.11, 19.12], [-10.53, 8.43, 21.31], [0.01, 2.12, 22.46], [0.02, 0.02, 23.82], [-10.51, 10.55, 23.82], [-10.51, 8.46, 25.13], [0.03, 2.15, 26.42], [2.11, 4.22, 6.73], [0.0, 6.32, 8.01], [0.0, 4.22, 9.35], [-2.11, 2.11, 9.35], [2.1, 4.22, 10.7], [-0.0, 6.32, 11.87], [2.11, 4.21, 14.07], [-0.0, 6.32, 15.23], [0.0, 4.21, 16.59], [-2.11, 2.11, 16.59], [2.11, 4.21, 17.95], [-0.0, 6.32, 19.12], [2.11, 4.21, 21.31], [-0.0, 6.31, 22.47], [0.0, 4.21, 23.83], [-2.1, 2.11, 23.83], [2.14, 4.23, 25.13], [-0.01, 6.28, 26.42], [-1.87, 6.09, 50.87], [-3.76, 4.23, 50.57], [-2.58, 8.7, 50.59], [-4.87, 6.99, 50.62], [-4.21, 8.49, 49.79], [-5.16, 5.24, 48.56], [-3.13, 7.3, 48.28], [-0.35, 6.69, 48.32], [-2.26, 4.6, 48.3], [-1.9, 6.19, 47.26], [-4.24, 8.54, 46.04], [-3.54, 5.73, 46.04], [-1.43, 7.84, 46.04], [-0.73, 5.03, 46.04], [-5.18, 5.26, 44.8], [-4.01, 4.09, 43.79], [-6.77, 4.81, 43.78], [-4.73, 6.85, 43.78], [-1.9, 6.19, 43.59], [-4.26, 8.55, 42.32], [-3.08, 7.39, 41.5], [-0.23, 6.7, 41.49], [-2.4, 4.52, 41.49], [-5.18, 5.26, 41.03], [-1.9, 6.19, 39.35], [-4.0, 4.07, 38.88], [-6.85, 4.76, 38.88], [-4.68, 6.94, 38.89], [-4.23, 8.52, 38.06], [-5.18, 5.26, 36.79], [-3.07, 7.36, 36.59], [-0.31, 6.64, 36.6], [-2.35, 4.61, 36.6], [-1.9, 6.19, 35.58], [-4.24, 8.54, 34.34], [-3.54, 5.73, 34.34], [-1.43, 7.84, 34.35], [-0.73, 5.03, 34.34], [-5.19, 5.26, 33.12], [-4.05, 4.06, 32.1], [-6.77, 4.86, 32.1], [-4.7, 6.81, 32.03], [-1.91, 6.22, 31.82], [-4.26, 8.57, 30.59], [-2.94, 7.6, 29.77], [-0.18, 6.55, 29.81], [-2.62, 4.56, 29.74], [-5.25, 5.31, 29.55], [-0.47, 0.48, 50.87], [1.86, 2.82, 50.57], [-1.17, 3.09, 50.59], [0.75, 5.59, 50.62], [-2.81, 2.87, 49.79], [0.45, 3.84, 48.56], [-1.72, 1.68, 48.28], [1.05, 1.08, 48.32], [-9.28, 11.62, 48.3], [-0.49, 0.57, 47.26], [-2.84, 2.92, 46.04], [2.08, 4.32, 46.04], [-0.03, 2.22, 46.04], [-7.75, 12.05, 46.04], [0.44, 3.86, 44.8], [1.61, 2.68, 43.79], [-1.15, 3.41, 43.78], [0.89, 5.45, 43.78], [-0.5, 0.58, 43.59], [-2.85, 2.93, 42.32], [-1.68, 1.77, 41.5], [-11.46, 9.5, 41.49], [-9.42, 11.54, 41.49], [0.43, 3.86, 41.03], [-0.49, 0.58, 39.35], [1.62, 2.66, 38.88], [-1.23, 3.35, 38.88], [0.94, 5.53, 38.89], [-2.83, 2.91, 38.06], [0.44, 3.86, 36.79], [-1.67, 1.75, 36.59], [-11.55, 9.45, 36.6], [-9.37, 11.63, 36.6], [-0.5, 0.58, 35.58], [-2.84, 2.92, 34.34], [2.08, 4.32, 34.34], [-0.03, 2.22, 34.35], [-7.75, 12.05, 34.34], [0.44, 3.85, 33.11], [1.53, 2.62, 32.09], [-1.16, 3.49, 32.08], [0.94, 5.4, 32.07], [-0.52, 0.57, 31.79], [-2.87, 2.96, 30.6], [-1.56, 1.96, 29.81], [-11.4, 9.26, 29.72], [2.9, 3.15, 29.73], [0.32, 3.91, 29.51], [-7.49, 7.5, 50.87], [-5.16, 9.84, 50.57], [-8.2, 10.11, 50.59], [-10.48, 8.4, 50.62], [-9.83, 9.89, 49.79], [-6.57, 10.86, 48.56], [-8.75, 8.7, 48.28], [-5.97, 8.1, 48.32], [-7.88, 6.0, 48.3], [-7.52, 7.59, 47.26], [-9.86, 9.94, 46.04], [-9.16, 7.13, 46.04], [-7.05, 9.24, 46.04], [-6.35, 6.43, 46.04], [-6.58, 10.88, 44.8], [-5.41, 9.71, 43.79], [-8.17, 10.43, 43.78], [-10.35, 8.26, 43.78], [-7.52, 7.6, 43.59], [-9.87, 9.95, 42.32], [-8.7, 8.79, 41.5], [-5.85, 8.1, 41.49], [-8.02, 5.92, 41.49], [-6.59, 10.88, 41.03], [-7.51, 7.6, 39.35], [-5.4, 9.68, 38.88], [-8.26, 10.37, 38.88], [-10.3, 8.34, 38.89], [-9.85, 9.93, 38.06], [-6.58, 10.88, 36.79], [-8.69, 8.77, 36.59], [-5.93, 8.05, 36.6], [-7.97, 6.01, 36.6], [-7.52, 7.6, 35.58], [-9.86, 9.94, 34.34], [-9.16, 7.13, 34.34], [-7.05, 9.24, 34.35], [-6.35, 6.43, 34.34], [-6.59, 10.89, 33.11], [-5.47, 9.66, 32.1], [-8.18, 10.52, 32.07], [-10.3, 8.22, 32.06], [-7.54, 7.63, 31.83], [-9.93, 9.95, 30.56], [-8.57, 9.0, 29.81], [-5.77, 8.01, 29.7], [-8.19, 6.0, 29.84], [-6.65, 10.84, 29.51]], "relaxed_positions_A": [[-6.32, 8.43, 6.73], [-8.43, 10.53, 8.01], [-8.42, 8.43, 9.35], [-6.32, 10.53, 9.35], [-6.33, 8.43, 10.7], [-8.43, 10.53, 11.87], [-6.32, 8.43, 14.07], [-8.43, 10.53, 15.23], [-8.43, 8.43, 16.59], [-6.32, 10.53, 16.59], [-6.32, 8.43, 17.95], [-8.43, 10.53, 19.12], [-6.32, 8.43, 21.31], [-8.41, 10.54, 22.47], [-8.42, 8.44, 23.84], [-6.32, 10.54, 23.83], [-6.33, 8.42, 25.21], [-8.37, 10.57, 26.42], [-2.11, 4.22, 6.73], [-4.21, 6.32, 8.01], [-4.21, 4.22, 9.35], [-2.11, 6.32, 9.35], [-2.11, 4.22, 10.7], [-4.21, 6.32, 11.87], [-2.11, 4.21, 14.07], [-4.21, 6.32, 15.23], [-4.21, 4.21, 16.59], [-2.11, 6.32, 16.59], [-2.11, 4.21, 17.95], [-4.21, 6.32, 19.12], [-2.11, 4.21, 21.31], [-4.23, 6.31, 22.47], [-4.22, 4.2, 23.83], [-2.13, 6.3, 23.83], [-2.11, 4.2, 25.2], [-4.26, 6.27, 26.4], [-6.32, 4.22, 6.73], [-8.43, 6.32, 8.01], [-4.21, 8.43, 9.35], [-6.32, 6.32, 9.35], [-2.11, 8.43, 10.7], [-8.43, 6.32, 11.87], [-6.32, 4.21, 14.07], [-8.43, 6.32, 15.23], [-4.21, 8.43, 16.59], [-6.32, 6.32, 16.59], [-6.32, 4.21, 17.95], [-8.43, 6.32, 19.12], [-6.32, 4.21, 21.31], [-8.43, 6.32, 22.49], [-4.23, 8.4, 23.84], [-6.34, 6.31, 23.84], [-2.13, 8.4, 25.15], [-8.47, 6.31, 26.43], [-10.53, 8.43, 6.73], [0.0, 2.11, 8.01], [0.0, 0.0, 9.35], [2.1, 2.11, 9.35], [-10.54, 8.43, 10.7], [0.0, 2.11, 11.87], [-10.53, 8.43, 14.07], [0.0, 2.11, 15.23], [0.0, 0.0, 16.59], [2.11, 2.11, 16.59], [-10.53, 8.43, 17.95], [0.0, 2.11, 19.12], [-10.53, 8.43, 21.31], [0.01, 2.12, 22.47], [0.02, 0.02, 23.83], [-10.51, 10.55, 23.83], [-10.51, 8.45, 25.17], [0.04, 2.17, 26.42], [2.11, 4.22, 6.73], [0.0, 6.32, 8.01], [0.0, 4.22, 9.35], [-2.11, 2.11, 9.35], [2.1, 4.22, 10.7], [0.0, 6.32, 11.87], [2.11, 4.21, 14.07], [0.0, 6.32, 15.23], [0.0, 4.21, 16.59], [-2.11, 2.11, 16.59], [2.11, 4.21, 17.95], [0.0, 6.32, 19.12], [2.11, 4.21, 21.31], [-0.0, 6.31, 22.48], [0.01, 4.21, 23.82], [-2.09, 2.11, 23.83], [2.13, 4.24, 25.17], [-0.0, 6.28, 26.42], [-1.87, 6.09, 50.81], [-3.76, 4.22, 50.51], [-2.58, 8.7, 50.53], [-4.87, 6.99, 50.57], [-4.22, 8.49, 49.73], [-5.17, 5.24, 48.5], [-3.13, 7.3, 48.22], [-0.35, 6.69, 48.27], [-2.27, 4.6, 48.25], [-1.9, 6.19, 47.21], [-4.24, 8.54, 45.98], [-3.54, 5.73, 45.98], [-1.44, 7.84, 45.98], [-0.73, 5.03, 45.98], [-5.18, 5.26, 44.75], [-4.01, 4.09, 43.74], [-6.77, 4.81, 43.72], [-4.73, 6.85, 43.72], [-1.9, 6.19, 43.54], [-4.26, 8.55, 42.26], [-3.09, 7.39, 41.45], [-0.23, 6.7, 41.44], [-2.4, 4.52, 41.44], [-5.19, 5.26, 40.97], [-1.9, 6.19, 39.3], [-4.0, 4.07, 38.82], [-6.85, 4.75, 38.83], [-4.68, 6.94, 38.83], [-4.23, 8.52, 38.0], [-5.18, 5.26, 36.73], [-3.07, 7.36, 36.53], [-0.31, 6.64, 36.54], [-2.35, 4.61, 36.55], [-1.9, 6.19, 35.52], [-4.24, 8.54, 34.29], [-3.54, 5.73, 34.29], [-1.44, 7.84, 34.29], [-0.73, 5.03, 34.28], [-5.19, 5.26, 33.08], [-4.05, 4.07, 32.05], [-6.77, 4.86, 32.04], [-4.71, 6.81, 31.98], [-1.92, 6.21, 31.78], [-4.27, 8.56, 30.54], [-2.96, 7.58, 29.73], [-0.2, 6.57, 29.76], [-2.59, 4.56, 29.7], [-5.26, 5.3, 29.53], [-0.47, 0.48, 50.81], [1.86, 2.82, 50.51], [-1.18, 3.09, 50.53], [0.75, 5.59, 50.57], [-2.81, 2.87, 49.73], [0.45, 3.84, 48.5], [-1.73, 1.68, 48.22], [1.05, 1.08, 48.27], [-9.29, 11.62, 48.25], [-0.5, 0.57, 47.21], [-2.84, 2.92, 45.98], [2.08, 4.32, 45.98], [-0.03, 2.22, 45.98], [-7.76, 12.05, 45.98], [0.44, 3.86, 44.75], [1.61, 2.68, 43.74], [-1.15, 3.41, 43.72], [0.89, 5.45, 43.72], [-0.5, 0.58, 43.54], [-2.85, 2.93, 42.26], [-1.68, 1.77, 41.45], [-11.47, 9.5, 41.44], [-9.43, 11.54, 41.44], [0.43, 3.86, 40.97], [-0.49, 0.58, 39.3], [1.62, 2.66, 38.82], [-1.24, 3.35, 38.83], [0.93, 5.53, 38.83], [-2.83, 2.91, 38.0], [0.44, 3.86, 36.73], [-1.67, 1.75, 36.53], [-11.55, 9.45, 36.54], [-9.37, 11.63, 36.55], [-0.5, 0.58, 35.52], [-2.84, 2.92, 34.29], [2.08, 4.32, 34.29], [-0.03, 2.22, 34.29], [-7.76, 12.05, 34.28], [0.43, 3.85, 33.07], [1.54, 2.64, 32.04], [-1.16, 3.47, 32.02], [0.92, 5.41, 32.01], [-0.52, 0.58, 31.76], [-2.87, 2.95, 30.55], [-1.59, 1.93, 29.74], [-11.42, 9.31, 29.69], [2.95, 3.16, 29.71], [0.33, 3.91, 29.49], [-7.49, 7.5, 50.81], [-5.17, 9.84, 50.51], [-8.2, 10.11, 50.53], [-10.49, 8.4, 50.57], [-9.83, 9.89, 49.73], [-6.57, 10.86, 48.5], [-8.75, 8.7, 48.22], [-5.97, 8.1, 48.27], [-7.88, 6.0, 48.25], [-7.52, 7.59, 47.21], [-9.86, 9.94, 45.98], [-9.16, 7.13, 45.98], [-7.05, 9.24, 45.98], [-6.35, 6.43, 45.98], [-6.59, 10.88, 44.75], [-5.41, 9.71, 43.74], [-8.17, 10.43, 43.72], [-10.35, 8.26, 43.72], [-7.52, 7.6, 43.54], [-9.88, 9.95, 42.26], [-8.7, 8.79, 41.45], [-5.85, 8.1, 41.44], [-8.02, 5.92, 41.44], [-6.59, 10.88, 40.97], [-7.52, 7.6, 39.3], [-5.4, 9.68, 38.82], [-8.26, 10.37, 38.83], [-10.3, 8.34, 38.83], [-9.85, 9.93, 38.0], [-6.59, 10.88, 36.73], [-8.69, 8.77, 36.53], [-5.93, 8.05, 36.54], [-7.97, 6.01, 36.55], [-7.52, 7.6, 35.52], [-9.86, 9.94, 34.29], [-9.16, 7.13, 34.29], [-7.05, 9.24, 34.29], [-6.35, 6.43, 34.28], [-6.59, 10.88, 33.07], [-5.47, 9.66, 32.05], [-8.17, 10.5, 32.01], [-10.31, 8.22, 32.01], [-7.54, 7.63, 31.78], [-9.92, 9.95, 30.52], [-8.59, 8.97, 29.74], [-5.79, 8.02, 29.66], [-8.17, 5.99, 29.79], [-6.66, 10.86, 29.49]], "largest_force_eV_per_A": 0.011}, "run_times": ["structure search with the learned potential PET-MAD and D3 (234 atoms): 463 s on 16 vCPUs (AMD EPYC).", "r²SCAN+rVV10 potentials and edges of a bulk crystal in our DFT code, 2 runs (6 to 24 atoms): 4 to 6 s each on 16 vCPUs (AMD EPYC).", "HSE06 band edges of a bulk crystal in our DFT code (6 atoms): 7 s on 16 vCPUs (AMD EPYC).", "HSE06 band edges of a bulk crystal in our DFT code (24 atoms): 9 s on 60 vCPUs (AMD EPYC).", "r²SCAN+rVV10 relaxation of a slab in our DFT code, 3 runs (90 to 234 atoms): 61 to 1,574 s each on 16 vCPUs (AMD EPYC).", "r²SCAN+rVV10 single point of a slab in our DFT code, 3 runs (90 to 234 atoms): 51 to 354 s each on 16 vCPUs (AMD EPYC, Intel Xeon)."]}